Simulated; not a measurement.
{"property": "how strain changes a point defect's energies", "host": "α-quartz", "formula": "SiO2", "defect": "C on a site of Si paired with Ga on a site of Si", "symbol": "C_Si–Ga_Si", "method": "Plane-wave PAW DFT, in a supercell of 144 sites with one k-point away from Γ, Gaussian smearing of 0.01 eV and no symmetry, at 0 K and without vibrations, dispersion or spin–orbit coupling. Each charge starts from its own lowest site, structure and spin, which a search of many sites, rebonded shapes and random moves had found in r²SCAN and HSE06, without strain and with an older build. HSE06 relaxed the atoms to 0.005 eV/Å without strain, and to 0.01 at each strain of the series. DD-r²SCAN and r²SCAN each moved the atoms again, without strain. Each method has its own lattice and elastic constants, and its cutoff's middle is 510 eV in HSE06, 570 eV in DD-r²SCAN and 570 eV in r²SCAN. DD-r²SCAN is a dielectric-dependent global hybrid on r²SCAN, whose 41.7% of exact exchange is the inverse of r²SCAN's optical permittivity. G₀W₀ gives only the slope of the host's gap, on r²SCAN's orbitals and lattice and among 4×4×2 k-points, and warned that its gap or screening isn't converged. Each relaxed cell was searched for lower electronic states, with an open shell's net spin held. A strained one starts from the unstrained structure and magnetic order, so another form may come lower under strain. Dipoles come from the stress less the perfect supercell's, averaged over the defect's own symmetry. Charged formation energies have Kumagai and Oba's correction, with r²SCAN's static permittivity and its slope in the strain. Their dipoles take the band edge's own slope, in place of the program's estimated offset.", "known_error": "Against measurements, and as a share of their mean size, HSE06 missed the volumes of 12 dopants in Si, Ge, GaAs and diamond by 20% on average, the pressure shifts of 16 levels in Si, Ge, GaAs and InP by 19%, and the traceless dipoles of 6 defects in Si and diamond by 26%, with every clear sign right. Most of those levels' shifts are largely the band's own. No other host was checked, and so no oxide or nitride.", "definitions": "Strain and stress are positive in tension. The conventional cell's a lies along x and its b in the plane of x and y, and tensors are listed as xx, yy, zz, yz, xz and xy. The elastic dipole is minus the formation energy's slope in the strain, with the atoms' chemical potentials fixed. The relaxation volume is that energy's slope in the pressure, where 1 Å³ is 6.24 meV/GPa. It's the crystal's change of volume at a fixed number of sites. An atom's listed neighbours are only its nearest, and may leave out bonds that are over about a tenth longer. A charged defect's values depend on where its electrons go, and have the Fermi level tied to the valence band's top unless they name the conduction band. Where a strain splits either edge, dipoles and slopes take its mean, while the series takes the highest valence state and the lowest conduction one. Under biaxial strain the crystal is a film on the named plane with a free face, and under uniaxial stress a bar along the named direction with free sides, both by linear elasticity. Slopes are for the printed orientation under each equivalent plane or direction. The series takes at each sign the one that lowers the energy most, as if the defect could turn. Each charge is oriented and turned by itself, so the difference of two charges' printed slopes needn't be a level's. The values hold only for the printed form and its copies under the host's symmetry. Any form on an unlike site or along an unlike bond wasn't strained, though it can lie close in energy and have slopes of the other sign.", "notes": ["In this host relaxation volumes, and the slopes that follow from them, can depend on the supercell's size. In r²SCAN a larger supercell changed 5 of 14 tested states' relaxation volumes in this host by 12 to 26%.", "A charged state's volume from the pressure series' energies is rough in this host. A level that involves a strongly relaxed state can depend on the cell. ", "By the search it can also take the charge +1, at which it wasn't strained.", "All the methods share a supercell and k-point that needn't have the host's symmetry. Where an unpaired electron has nearly equal orbitals to choose from, that can pick one or turn the dipole."], "host_crystal": {"space_group": "P3_221", "a_b_c_Å": {"HSE06": [4.982, 4.982, 5.467], "DD-r²SCAN": [4.904, 4.904, 5.392], "r²SCAN": [4.919, 4.919, 5.416]}, "volume_per_atom_Å3": {"HSE06": 13.06, "DD-r²SCAN": 12.48, "r²SCAN": 12.61}, "bulk_modulus_GPa": {"HSE06": 32, "DD-r²SCAN": 36, "r²SCAN": 38}, "elastic_constants_in_HSE06_GPa": {"C11": 87, "C12": -3, "C13": 7, "C14": 20, "C24": -20, "C33": 94, "C44": 55, "C56": 20, "C66": 45}, "band_gap_eV": {"HSE06": 7.7, "DD-r²SCAN": 10.63, "r²SCAN": 6.61}, "gap_under_pressure_meV_per_GPa": {"HSE06": 105.0, "DD-r²SCAN": 129.0, "r²SCAN": 93.1, "G₀W₀": 77.2}, "dipole_to_add_per_unit_charge_for_the_conduction_band_in_HSE06_eV": [3.5, 3.5, 3.0, 0.0, 0.0, 0.0]}, "states": [{"charge": 0, "net_spin_μB": 1, "structure_in_HSE06": {"point_group_within_0.04_Å": "1", "in_words": "One C lies between the sites, with 3 O at 1.23 to 1.30 Å. One Ga has 3 O at 1.77 to 1.79 Å and 1 O at 1.96 Å, and lies on a site of Si, which in the perfect crystal has 4 neighbours at a mean 1.61 Å. A site of Si, which in the perfect crystal has 4 neighbours at a mean 1.61 Å, is empty, with 3 O at 1.47 to 1.54 Å and 1 O at 1.82 Å from its middle. The host's other largest moves are O by 0.46 Å, O by 0.36 Å, O by 0.33 Å and O by 0.33 Å. The largest moments, in μB, are 0.87 on O.", "nearest_atoms_Å": ["C -0.50 -0.26 0.97", "Ga 1.50 0.25 -1.37", "O 0.42 -0.33 0.16", "O -0.79 0.81 1.66", "O -1.22 -1.31 1.20", "O 0.78 1.75 -1.98", "O 3.09 0.53 -0.64", "O 1.48 -1.09 -2.56", "O -2.12 0.55 -0.91", "O -3.19 -3.00 1.31"]}, "Bader_charges_and_volumes_in_HSE06": "C +2.48 e and 2.5 Å³; Ga +2.09 e and 8.7 Å³; the perfect host's O -1.68 e and 18.2 Å³; the perfect host's Si +3.35 e and 2.7 Å³", "elastic_dipole_eV": {"HSE06": [3.3, -4.1, 0.6, -0.3, 3.5, -4.7], "DD-r²SCAN": [2.8, -3.3, 1.0, -0.5, 3.4, -4.6], "r²SCAN": [2.4, -2.6, 1.1, -0.7, 3.2, -4.3]}, "relaxation_volume_Å3": {"HSE06": -0.6, "DD-r²SCAN": 0.4, "r²SCAN": 0.9}, "slopes_of_the_formation_energy": {"meV_per_%_of_biaxial_strain": {"(0 0 1)": {"HSE06": 9, "DD-r²SCAN": 7, "r²SCAN": 5}}, "meV_per_%_of_strain_under_uniaxial_stress": {"[1 0 0]": {"HSE06": -35, "DD-r²SCAN": -34, "r²SCAN": -30}, "[1 1 0]": {"HSE06": 78, "DD-r²SCAN": 79, "r²SCAN": 71}, "[0 1 0]": {"HSE06": -30, "DD-r²SCAN": -37, "r²SCAN": -35}}}}, {"charge": -1, "net_spin_μB": 0, "structure_in_HSE06": {"point_group_within_0.1_Å": "1", "in_words": "One Ga has 4 O at 1.80 to 1.85 Å, and lies 0.23 Å from a site of Si, which in the perfect crystal has 4 neighbours at a mean 1.61 Å. One C has 4 O at 1.32 to 1.41 Å, and lies on a site of Si, which in the perfect crystal has 4 neighbours at a mean 1.61 Å. The host's other largest moves are O by 0.47 Å and O by 0.32 Å.", "nearest_atoms_Å": ["Ga 0.49 -1.11 -0.86", "C -0.55 1.07 0.86", "O -0.59 0.23 -0.16", "O 0.74 1.27 1.38", "O -1.01 2.34 0.45", "O -1.35 0.63 1.93", "O 1.54 -1.84 0.41", "O 1.55 -0.49 -2.18", "O -0.56 -2.37 -1.63"]}, "Bader_charges_and_volumes_in_HSE06": "Ga +2.08 e and 8.6 Å³; C +2.30 e and 2.2 Å³", "elastic_dipole_eV": {"HSE06": [-7.1, -0.4, -5.5, -0.6, -0.4, 2.1], "DD-r²SCAN": [-6.7, -0.1, -5.2, -0.7, -0.2, 2.0], "r²SCAN": [-6.1, -0.1, -4.9, -0.6, -0.2, 1.8]}, "relaxation_volume_Å3": {"HSE06": -21.3, "DD-r²SCAN": -17.3, "r²SCAN": -15.1}, "relaxation_volume_with_the_Fermi_level_at_the_conduction_band_Å3": {"HSE06": -38.1, "DD-r²SCAN": -38.0, "r²SCAN": -30.0}, "slopes_of_the_formation_energy": {"meV_per_%_of_biaxial_strain": {"(0 0 1)": {"HSE06": 67, "DD-r²SCAN": 59, "r²SCAN": 51}}, "meV_per_%_of_strain_under_uniaxial_stress": {"[1 0 0]": {"HSE06": 65, "DD-r²SCAN": 60, "r²SCAN": 54}, "[1 1 0]": {"HSE06": -5, "DD-r²SCAN": -13, "r²SCAN": -14}, "[0 1 0]": {"HSE06": 36, "DD-r²SCAN": 29, "r²SCAN": 24}}}}], "levels": [{"transition": "(0/-1)", "notes": ["These charges' lowest forms are different centres, on unlike sites, along unlike axes or with their parts exchanged. So this level and its shifts hold only if the defect can move from one to the other."], "above_the_valence_band_eV": {"HSE06": 2.25, "DD-r²SCAN": 3.98, "r²SCAN": 1.34}, "growth_of_its_distance_from_the_valence_band_meV_per_GPa": {"HSE06": -129, "DD-r²SCAN": -111, "r²SCAN": -100}, "growth_of_its_distance_from_the_conduction_band_meV_per_GPa": {"HSE06": 234, "DD-r²SCAN": 240, "r²SCAN": 193}}], "agreement_of_the_methods": "Each of the defect's volumes and slopes has 3 methods. Of the 13 that aren't close to zero, they differ on the sign of 1 (the volume of the charge 0), and their range is a median 23% of the largest size. They agree on the order of the charges' volumes.", "series_in_HSE06": {"hydrostatic_pressure": {"volume_change_%": [-1.5, 0.0, 1.5], "pressure_GPa": [0.52, 0.0, -0.45], "band_gap_eV": [7.754, 7.702, 7.649], "charge_0": {"change_in_formation_energy_meV": [-1, 0, 5], "mean_distance_from_C_to_its_3_nearest_O_Å": [1.276, 1.276, 1.276], "mean_distance_from_Ga_to_its_4_nearest_O_Å": [1.823, 1.824, 1.825]}, "charge_-1": {"change_in_formation_energy_meV": [-61, 0, 62], "mean_distance_from_Ga_to_its_4_nearest_O_Å": [1.817, 1.818, 1.818], "mean_distance_from_C_to_its_4_nearest_O_Å": [1.388, 1.388, 1.389]}, "(0/-1)_between_different_centres_above_the_valence_band_eV": [2.194, 2.254, 2.311]}, "biaxial_strain_on_(0 0 1)": {"strain_%": [-2.0, -1.0, 0.0, 1.0, 2.0], "stress_GPa": [-1.82, -0.88, 0.0, 0.78, 1.53], "volume_change_per_unit_strain": 1.85, "band_gap_eV": [7.834, 7.768, 7.702, 7.633, 7.55], "rise_of_the_valence_top_beyond_its_mean_slope_meV": [-1, -1, 0, 4, 21], "charge_0": {"change_in_formation_energy_meV": [-22, -10, 0, 10, 27], "mean_distance_from_C_to_its_3_nearest_O_Å": [1.275, 1.275, 1.276, 1.276, 1.277], "mean_distance_from_Ga_to_its_4_nearest_O_Å": [1.821, 1.823, 1.824, 1.826, 1.827]}, "charge_-1": {"change_in_formation_energy_meV": [-127, -64, 0, 64, 124], "mean_distance_from_Ga_to_its_4_nearest_O_Å": [1.815, 1.817, 1.818, 1.819, 1.819], "mean_distance_from_C_to_its_4_nearest_O_Å": [1.387, 1.388, 1.388, 1.389, 1.39]}, "(0/-1)_between_different_centres_above_the_valence_band_eV": [2.149, 2.2, 2.254, 2.307, 2.351]}, "uniaxial_stress_along_[1 0 0]_unless_another_is_named": {"strain_%": [-1.0, 0.0, 1.0], "stress_GPa": [-0.8, 0.0, 0.8], "volume_change_per_unit_strain": 0.89, "band_gap_eV": [7.733, 7.702, 7.657], "rise_of_the_valence_top_beyond_its_mean_slope_meV": [0, 0, 13], "charge_0": {"direction": ["[1 1 0]", null, "[1 0 0]"], "change_in_formation_energy_meV": [-76, 0, -40], "mean_distance_from_C_to_its_3_nearest_O_Å": [1.275, 1.276, 1.276], "mean_distance_from_Ga_to_its_4_nearest_O_Å": [1.824, 1.824, 1.825]}, "charge_-1": {"direction": ["[1 0 0]", null, "[1 1 0]"], "change_in_formation_energy_meV": [-62, 0, -19], "mean_distance_from_Ga_to_its_4_nearest_O_Å": [1.818, 1.818, 1.819], "mean_distance_from_C_to_its_4_nearest_O_Å": [1.388, 1.388, 1.389]}, "(0/-1)_between_different_centres_above_the_valence_band_eV": [2.268, 2.254, 2.275]}}, "run_times": ["HSE06 relaxation and search for lower states of the perfect supercell, in the DFT code (144 atoms): 24 s on one H200.", "HSE06 relaxation and search for lower states, in the DFT code, 2 runs (144 atoms): 24 to 36 s each on one H100.", "HSE06 relaxations and searches for lower states under strain of the perfect supercell, in the DFT code, 2 runs (144 atoms): 36 to 37 s each on one H100.", "HSE06 relaxations and searches for lower states under strain of the perfect supercell, in the DFT code, 2 runs (144 atoms): 39 to 68 s each on one H200.", "HSE06 relaxations and searches for lower states under strain, in the DFT code, 2 runs (144 atoms): 138 to 271 s each on one H100.", "DD-r²SCAN relaxation and search for lower states of the perfect supercell, in the DFT code (144 atoms): 47 s on one H200.", "DD-r²SCAN relaxation and search for lower states, in the DFT code, 2 runs (144 atoms): 41 to 58 s each on one H100.", "r²SCAN relaxation and search for lower states of the perfect supercell, in the DFT code (144 atoms): 97 s on 8 vCPUs (AMD EPYC).", "r²SCAN relaxation and search for lower states, in the DFT code, 2 runs (144 atoms): 128 to 395 s each on 8 vCPUs (AMD EPYC 9755)."]}